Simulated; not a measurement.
{"subject": "a clean grain boundary", "material": "CoSi2 (fluorite)", "boundary": "Σ83 (735)[11-2] symmetric tilt boundary", "method": "Plane-wave PAW DFT in our DFT code, at 0 K, without vibrations or spin–orbit coupling. The cell is a periodic bicrystal of 120 atoms, with two equivalent boundaries about 12 Å apart. r²SCAN relaxed its atoms (to 0.01 eV/Å, from a shaken start in place of the program's test for saddles) and its third vector, with the other two held at r²SCAN's bulk lattice. The boundary's energy is the bicrystal's excess over the perfect crystal, on the same k-points in the plane. The work of separation is the energy to part one boundary into two faces in the same repeat, so it has no plastic work and no larger reconstruction. The faces are as the cut leaves them, and may keep part of the boundary. r²SCAN relaxed the faces on a coarser mesh, and their energy is on the bicrystal's. The values in PBEsol and RPBE are single points on r²SCAN's structures, scaled evenly to each method's own bulk volume. The bicrystal's mesh has 56 k-points, a Gaussian smearing of 0.15 eV is extrapolated to none, and the smooth cutoff's middle is 510 eV in r²SCAN, 450 eV in PBEsol and 450 eV in RPBE. The search for lower electronic states was on for these energies.", "search": "Potentials only proposed the structures. 2,444 trials, many with annealing, varied the grains' slide and the boundary's number of atoms, in repeats of up to 2 coincidence cells, at the crystal's own composition. Most ran on the learned potential NEP89, and the learned potential PET-MAD ranked the best. The first two searches, which were independent, did not end on the same energy. r²SCAN relaxed 5 candidates, and this is the lowest that ended soundly, or the simplest within 0.003 J/m² plus 0.7% of it. The cut is the weakest that the potential found among 121 flat and wavy ones, with the two weakest compared in r²SCAN.", "lab_check": "Our energies of conducting compounds' boundaries have no lab check, as we found no usable measurement.", "our_tests": "These are of samples from all our crystals. Of 62 boundaries searched again, about three times as long and from other seeds, 4 fell by 3 to 5% in energy and no other by over 1%. In 30, grains 1.7 times as thick changed the energy by 1.3% on average (at most 6.5%), and the excess volume by 0.03 Å (10% of its mean). Relaxing 13 again, with no symmetry and the program's own tolerances and test for saddles, left 12 within 0.5%, while one grain of the other transformed. On six, VASP's r²SCAN was within 3% of our DFT code's in the work of separation, and in the energy within 4%, or 0.003 J/m² for a twin of 0.02.", "doubts": ["Its work of separation is an upper bound, as a larger repeat or a further search may find a weaker cut.", "Some of these results are doubtful; see the notes after them."], "geometry": {"relation": "The upper grain is the lower one turned by 180° about the boundary's normal.", "disorientation_deg": 42.7, "lower_grain's_directions": {"x": "[11-2]", "y": "[-11 19 4]"}, "r²SCAN_lattice_constants_A": [5.316, 5.316, 5.316], "in_series": ["symmetric tilt about [11-2], at 143.8° (the tilt angle, which is 0° on (1-10))"]}, "boundary_energy_J_m2": {"r²SCAN": 1.216, "PBEsol": 1.132, "RPBE": 0.979}, "work_of_separation_J_m2": {"r²SCAN": 2.86, "PBEsol": 3.06, "RPBE": 2.25}, "agreement": "The methods agree on the sign of the boundary's energy, and span 19% of r²SCAN's value. The methods agree on the sign of the work of separation, and span 28% of r²SCAN's value.", "r²SCAN_form": {"about": "A bond joins unlike atoms within 2.88 Å, so any between like atoms go uncounted. An atom is disturbed if its nearest shells, of twelve or more atoms, lie, as a root mean square, over a tenth of the shortest bond from their places in either grain. A hole's radius is the distance from its middle to the nearest nucleus. Counts are for one boundary.", "excess_volume_A3_per_A2": 0.11, "repeat_in_coincidence_cells": 1, "repeat's_area_A2": 64.4, "the_boundary's_plane_is": "no mirror or glide plane", "disturbed_atoms_per_nm2": 55.9, "net_bonds_missing_per_nm2": 6.2, "bonds_cut_in_separation_per_nm2": 15.5, "shortest_distances_A": {"bicrystal": {"Co–Co": 2.52, "Co–Si": 2.16, "Si–Si": 2.28}, "bulk": {"Co–Co": 3.76, "Co–Si": 2.3, "Si–Si": 2.66}}, "roomiest_hole's_radius_A": {"bicrystal": 2.34, "bulk": 2.3}}, "r²SCAN_sites": {"about": "The 12 most disturbed of the boundary's unlike sites, and then the bulk's.", "columns": ["element", "height_over_the_boundary_A", "in_each_repeat", "bonds", "shortest_bond_A", "mean_bond_A", "voronoi_volume_A3", "bader_charge_e"], "rows": [["Si", -0.37, 1, 3, 2.26, 2.29, 15.6, 0.38], ["Si", -0.37, 1, 4, 2.24, 2.27, 12.5, 0.45], ["Co", -0.35, 1, 7, 2.24, 2.3, 12.1, -1.0], ["Si", -0.41, 1, 4, 2.24, 2.36, 15.0, 0.43], ["Si", -0.3, 1, 5, 2.34, 2.39, 13.7, 0.45], ["Si", 0.77, 1, 3, 2.23, 2.26, 13.3, 0.4], ["Co", 1.02, 1, 7, 2.16, 2.29, 11.0, -1.04], ["Si", -1.5, 1, 3, 2.24, 2.25, 13.4, 0.31], ["Co", -0.38, 1, 9, 2.32, 2.4, 11.3, -0.83], ["Si", 0.84, 1, 3, 2.27, 2.27, 14.5, 0.4], ["Si", -1.69, 1, 3, 2.26, 2.27, 14.2, 0.36], ["Co", 0.97, 1, 7, 2.25, 2.32, 11.7, -0.83], ["Co", "bulk", null, 8, 2.3, 2.3, 10.6, -1.16], ["Si", "bulk", null, 4, 2.3, 2.3, 13.5, 0.58]]}, "r²SCAN_other_forms": [{"repeat_in_coincidence_cells": 1, "boundary_energy_J_m2": 1.271, "excess_volume_A3_per_A2": 0.12}, {"repeat_in_coincidence_cells": 1, "boundary_energy_J_m2": 1.326, "excess_volume_A3_per_A2": 0.1}], "r²SCAN_structure": {"about": "The relaxed bicrystal, in Cartesian Å. One boundary lies at z = 11.78, and the other at about 0.", "cell": [[6.51, 0.0, 0.0], [-1.085, 9.885, 0.0], [0.0, 0.0, 23.553]], "atoms": ["Si 0.56 3.44 0.77", "Si 3.86 1.49 0.84", "Si 4.97 7.44 0.88", "Co 2.85 3.52 0.97", "Co -0.29 5.48 1.02", "Si 1.99 5.58 1.17", "Si -0.69 9.68 1.73", "Co 5.90 1.81 1.77", "Co 1.56 9.78 1.91", "Si 4.87 3.86 1.96", "Si 2.71 7.83 2.00", "Si 1.68 1.97 2.35", "Co 4.73 8.15 3.00", "Si 5.74 6.14 3.02", "Si 4.71 0.26 3.02", "Si 2.65 4.22 3.25", "Co 1.50 6.26 3.26", "Si 0.48 8.35 3.56", "Si 5.82 2.49 3.97", "Co 4.72 4.52 4.15", "Si 3.61 6.55 4.25", "Si 2.60 0.66 4.38", "Co 1.54 2.68 4.52", "Si 0.46 4.71 4.73", "Si 4.75 8.80 5.15", "Co 4.71 0.92 5.24", "Si 3.65 2.95 5.41", "Si 1.49 6.98 5.56", "Co 0.48 9.03 5.76", "Si 0.43 1.17 5.88", "Si 4.71 5.23 6.30", "Co 3.60 7.26 6.44", "Si 2.59 9.30 6.63", "Si 1.50 3.42 6.73", "Co 0.43 5.45 6.88", "Si -0.67 7.48 7.05", "Si 4.74 1.63 7.45", "Co 3.62 3.64 7.61", "Si 2.54 5.69 7.75", "Si 0.49 9.73 7.96", "Co 0.47 1.86 8.05", "Si 5.85 3.89 8.17", "Si 3.59 7.96 8.61", "Si 2.56 2.12 8.99", "Co 3.69 0.14 9.02", "Si 0.40 6.13 9.05", "Co -0.66 8.19 9.22", "Si 5.93 0.31 9.29", "Si 3.52 4.34 9.75", "Co 2.46 6.37 10.02", "Si 1.44 8.41 10.09", "Si 0.39 2.54 10.17", "Si 4.70 6.57 10.27", "Co 5.79 4.60 10.28", "Si 3.40 0.73 11.36", "Co 2.41 2.83 11.39", "Si 4.74 2.94 11.41", "Si -0.76 8.77 11.41", "Co 5.63 0.90 11.43", "Si 1.27 4.87 11.48", "Si 4.87 6.45 12.54", "Si 1.57 8.39 12.61", "Si 0.46 2.45 12.65", "Co 2.58 6.37 12.75", "Co 5.72 4.40 12.80", "Si 3.44 4.30 12.95", "Si 6.11 0.21 13.50", "Co -0.48 8.08 13.55", "Co 3.86 0.11 13.69", "Si 0.56 6.02 13.74", "Si 2.71 2.05 13.78", "Si 3.75 7.91 14.13", "Co 0.69 1.73 14.77", "Si -0.32 3.74 14.80", "Si 0.71 9.62 14.80", "Si 2.77 5.66 15.03", "Co 3.92 3.63 15.04", "Si 4.94 1.54 15.33", "Si -0.39 7.39 15.74", "Co 0.71 5.37 15.93", "Si 1.82 3.33 16.03", "Si 2.82 9.23 16.16", "Co 3.88 7.21 16.29", "Si 4.97 5.18 16.51", "Si 0.67 1.08 16.93", "Co 0.71 8.96 17.02", "Si 1.77 6.94 17.19", "Si 3.94 2.90 17.34", "Co 4.95 0.85 17.53", "Si 5.00 8.72 17.66", "Si 0.72 4.66 18.08", "Co 1.82 2.63 18.22", "Si 2.83 0.58 18.40", "Si 3.92 6.47 18.51", "Co 5.00 4.43 18.65", "Si 6.09 2.41 18.83", "Si 0.68 8.26 19.22", "Co 1.80 6.24 19.38", "Si 2.89 4.20 19.53", "Si 4.94 0.16 19.74", "Co 4.95 8.03 19.82", "Si -0.43 6.00 19.94", "Si 1.84 1.92 20.38", "Si 2.87 7.76 20.77", "Co 1.74 9.74 20.80", "Si 5.03 3.75 20.83", "Co 6.09 1.70 21.00", "Si -0.50 9.58 21.07", "Si 1.91 5.54 21.52", "Co 2.97 3.51 21.80", "Si 3.99 1.48 21.86", "Si 5.04 7.35 21.95", "Si 0.73 3.31 22.05", "Co -0.37 5.29 22.06", "Si 2.03 9.16 23.14", "Co 3.01 7.06 23.17", "Si 0.69 6.94 23.18", "Si 6.19 1.12 23.18", "Co -0.21 8.99 23.21", "Si 4.15 5.01 23.25"]}, "notes_on_the_results": {"doubts": ["So one of another composition may be lower.", "The grains are distorted even in their middles (an atom's neighbours lie up to 0.17 Å from their places), so the two boundaries interact. ", "Its other forms may differ from it only in their grains' thickness."]}, "run_times": ["search for the boundary's low forms, on the learned potential NEP89 (in LAMMPS) and the learned potential PET-MAD, 4 runs: 1,435 to 1,809 s each on 16 vCPUs (AMD EPYC).", "r²SCAN relaxation of the bulk, in our DFT code (3 atoms): 19 s on 16 vCPUs (AMD EPYC).", "r²SCAN relaxation of one form of the boundary, with single points of it and of the perfect crystal, in our DFT code, 4 runs (120 to 126 atoms): 656 to 816 s each on 16 vCPUs (AMD EPYC).", "r²SCAN relaxation of one form of the boundary, with single points of it and of the perfect crystal, in our DFT code (246 atoms): 854 s on 32 vCPUs (AMD EPYC).", "r²SCAN single points of the bicrystal and the perfect crystal, in our DFT code, 3 runs (120 to 126 atoms): 483 to 662 s each on 32 vCPUs (AMD EPYC).", "search for the weakest cut, on the learned potential PET-MAD (120 atoms): 124 s on 16 vCPUs (AMD EPYC).", "r²SCAN relaxation and single point of the cleaved cell, in our DFT code, 2 runs (120 atoms): 903 to 955 s each on 32 vCPUs (AMD EPYC).", "PBEsol relaxation of the bulk, in our DFT code (3 atoms): 15 s on 16 vCPUs (AMD EPYC).", "PBEsol single points of the bicrystal and the perfect crystal, in our DFT code (120 atoms): 432 s on 16 vCPUs (AMD EPYC).", "PBEsol single point of the cleaved cell, in our DFT code (120 atoms): 285 s on 32 vCPUs (AMD EPYC).", "RPBE relaxation of the bulk, in our DFT code (3 atoms): 15 s on 16 vCPUs (AMD EPYC).", "RPBE single points of the bicrystal and the perfect crystal, in our DFT code (120 atoms): 426 s on 16 vCPUs (AMD EPYC).", "RPBE single point of the cleaved cell, in our DFT code (120 atoms): 286 s on 32 vCPUs (AMD EPYC)."]}